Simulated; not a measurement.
{"property": "how strain changes a point defect's energies", "host": "zinc-blende BAs", "formula": "BAs", "defect": "vanadium on a site of B", "symbol": "V_B", "method": "Plane-wave PAW DFT, in a supercell of 256 sites with one k-point away from Γ, Gaussian smearing of 0.01 eV and no symmetry, at 0 K and without vibrations, dispersion or spin–orbit coupling. Each charge starts from its own lowest site, structure and spin, which a search of many sites, rebonded shapes and random moves had found in r²SCAN and HSE06, without strain. Other low shapes or spins were tried again here, and any that came lower was taken. HSE06 relaxed the atoms to 0.005 eV/Å without strain, and to 0.01 at each strain of the series. DD-r²SCAN and r²SCAN each moved the atoms again, without strain. Each method has its own lattice and elastic constants, and its cutoff's middle is 390 eV in HSE06, 450 eV in DD-r²SCAN and 450 eV in r²SCAN. DD-r²SCAN is a dielectric-dependent global hybrid on r²SCAN, whose 10.7% of exact exchange is the inverse of r²SCAN's optical permittivity. G₀W₀ gives only the slope of the host's gap, on r²SCAN's orbitals and lattice and among 6×6×6 k-points. Each relaxed cell was searched for lower electronic states, with an open shell's net spin held. A strained one starts from the unstrained structure and magnetic order, so another form may come lower under strain. Dipoles come from the stress less the perfect supercell's, averaged over the defect's own symmetry. Charged formation energies have Kumagai and Oba's correction, with r²SCAN's static permittivity and its slope in the strain. Their dipoles take the band edge's own slope, in place of the program's estimated offset.", "known_error": "Against measurements, and as a share of their mean size, HSE06 missed the volumes of 12 dopants in Si, Ge, GaAs and diamond by 20% on average, the pressure shifts of 16 levels in Si, Ge, GaAs and InP by 19%, and the traceless dipoles of 6 defects in Si and diamond by 26%, with every clear sign right. Most of those levels' shifts are largely the band's own. No other host was checked, and so no oxide or nitride.", "definitions": "Strain and stress are positive in tension. The conventional cell's a lies along x and its b in the plane of x and y, and tensors are listed as xx, yy, zz, yz, xz and xy. The elastic dipole is minus the formation energy's slope in the strain, with the atoms' chemical potentials fixed. The relaxation volume is that energy's slope in the pressure, where 1 Å³ is 6.24 meV/GPa. It's the crystal's change of volume at a fixed number of sites. An atom's listed neighbours are only its nearest, and may leave out bonds that are over about a tenth longer. A charged defect's values depend on where its electrons go, and have the Fermi level tied to the valence band's top unless they name the conduction band. Where a strain splits either edge, dipoles and slopes take its mean, while the series takes the highest valence state and the lowest conduction one. Under biaxial strain the crystal is a film on the named plane with a free face, and under uniaxial stress a bar along the named direction with free sides, both by linear elasticity. Slopes are for the printed orientation under each equivalent plane or direction. The series takes at each sign the one that lowers the energy most, as if the defect could turn. Each charge is oriented and turned by itself, so the difference of two charges' printed slopes needn't be a level's.", "notes": [], "host_crystal": {"space_group": "F-43m", "a_b_c_Å": {"HSE06": [4.771, 4.771, 4.771], "DD-r²SCAN": [4.773, 4.773, 4.773], "r²SCAN": [4.785, 4.785, 4.785]}, "volume_per_atom_Å3": {"HSE06": 13.58, "DD-r²SCAN": 13.6, "r²SCAN": 13.69}, "bulk_modulus_GPa": {"HSE06": 146, "DD-r²SCAN": 145, "r²SCAN": 140}, "elastic_constants_in_HSE06_GPa": {"C11": 296, "C12": 71, "C44": 160}, "band_gap_eV": {"HSE06": 1.82, "DD-r²SCAN": 1.87, "r²SCAN": 1.38}, "gap_under_pressure_meV_per_GPa": {"HSE06": -6.7, "DD-r²SCAN": -6.5, "r²SCAN": -7.0, "G₀W₀": -5.5}, "dipole_to_add_per_unit_charge_for_the_conduction_band_in_HSE06_eV": [-1.0, -1.0, -1.0, 0.0, 0.0, 0.0]}, "states": [{"charge": 0, "net_spin_μB": 2, "structure_in_HSE06": {"point_group_within_0.04_Å": "-43m", "in_words": "One V has 4 As at 2.33 Å, and lies on a site of B, which in the perfect crystal has 4 neighbours at a mean 2.07 Å. The largest moments, in μB, are 1.90 on V.", "nearest_atoms_Å": ["V 0.00 0.00 0.00", "As 1.34 1.34 1.35", "As 1.34 -1.35 -1.34", "As -1.35 1.34 -1.34", "As -1.34 -1.35 1.34"]}, "Bader_charges_and_volumes_in_HSE06": "V +1.13 e and 11.7 Å³; the perfect host's As -0.20 e and 18.5 Å³; the perfect host's B +0.20 e and 8.7 Å³", "elastic_dipole_eV": {"HSE06": [16.3, 16.3, 16.3, 0.0, 0.0, 0.0], "DD-r²SCAN": [16.2, 16.2, 16.2, 0.0, 0.0, 0.0], "r²SCAN": [15.6, 15.6, 15.6, 0.0, 0.0, 0.0]}, "relaxation_volume_Å3": {"HSE06": 17.9, "DD-r²SCAN": 17.9, "r²SCAN": 17.8}, "slopes_of_the_formation_energy": {"meV_per_%_of_biaxial_strain": {"(0 0 1), (0 1 0), (1 0 0)": {"HSE06": -248, "DD-r²SCAN": -250, "r²SCAN": -240}}, "meV_per_%_of_strain_under_uniaxial_stress": {"[1 1 0], [1 -1 0], [1 0 -1], [0 1 1], [0 1 -1], [1 0 1]": {"HSE06": -122, "DD-r²SCAN": -123, "r²SCAN": -118}}}}, {"charge": -1, "net_spin_μB": 3, "structure_in_HSE06": {"point_group_within_0.04_Å": "3m", "in_words": "One V lies between the sites, with 3 B at 2.25 Å, 3 As at 2.38 Å and 3 As at 2.58 Å. A site of B, which in the perfect crystal has 4 neighbours at a mean 2.07 Å, is empty, with 1 As at 1.99 Å and 3 As at 2.17 Å from its middle. The largest moments, in μB, are 2.10 on V.", "nearest_atoms_Å": ["V 0.54 0.54 -0.54", "As -1.68 -1.68 1.68", "As 0.69 0.69 1.83", "As 0.69 -1.83 -0.69", "As -1.83 0.69 -0.69", "B 1.91 1.91 0.61", "B 1.91 -0.61 -1.91", "B -0.61 1.91 -1.91", "As 0.65 0.65 -3.11", "As 3.11 0.65 -0.65", "As 0.65 3.11 -0.65"]}, "Bader_charges_and_volumes_in_HSE06": "V +1.03 e and 9.8 Å³", "elastic_dipole_eV": {"HSE06": [10.9, 10.9, 10.9, -0.1, -0.1, 0.1], "DD-r²SCAN": [11.1, 11.1, 11.1, -0.2, -0.2, 0.2], "r²SCAN": [10.3, 10.3, 10.3, -0.5, -0.5, 0.5]}, "relaxation_volume_Å3": {"HSE06": 12.0, "DD-r²SCAN": 12.3, "r²SCAN": 11.7}, "relaxation_volume_with_the_Fermi_level_at_the_conduction_band_Å3": {"HSE06": 13.1, "DD-r²SCAN": 13.3, "r²SCAN": 12.9}, "slopes_of_the_formation_energy": {"meV_per_%_of_biaxial_strain": {"(0 0 1), (0 1 0), (1 0 0)": {"HSE06": -166, "DD-r²SCAN": -171, "r²SCAN": -159}}, "meV_per_%_of_strain_under_uniaxial_stress": {"[1 1 0], [1 0 -1], [0 1 -1]": {"HSE06": -83, "DD-r²SCAN": -86, "r²SCAN": -83}, "[1 -1 0], [0 1 1], [1 0 1]": {"HSE06": -80, "DD-r²SCAN": -82, "r²SCAN": -73}}}}], "levels": [{"transition": "(0/-1)", "above_the_valence_band_eV": {"HSE06": 1.55, "DD-r²SCAN": 1.6, "r²SCAN": 1.3}, "growth_of_its_distance_from_the_valence_band_meV_per_GPa": {"HSE06": -37, "DD-r²SCAN": -35, "r²SCAN": -38}, "growth_of_its_distance_from_the_conduction_band_meV_per_GPa": {"HSE06": 30, "DD-r²SCAN": 29, "r²SCAN": 31}}], "agreement_of_the_methods": "Each of the defect's volumes and slopes has 3 methods. Of the 10 that aren't close to zero, they agree on every sign, and their range is a median 4% of the largest size. They agree on the order of the charges' volumes.", "series_in_HSE06": {"hydrostatic_pressure": {"volume_change_%": [-1.5, 0.0, 1.5], "pressure_GPa": [2.26, 0.0, -2.11], "band_gap_eV": [1.804, 1.819, 1.834], "charge_0": {"change_in_formation_energy_meV": [248, 0, -242], "mean_distance_from_V_to_its_4_nearest_As_Å": [2.32, 2.33, 2.34]}, "charge_-1": {"change_in_formation_energy_meV": [164, 0, -164], "mean_distance_from_V_to_its_3_nearest_B_Å": [2.238, 2.254, 2.271]}, "(0/-1)_above_the_valence_band_eV": [1.467, 1.551, 1.629]}, "biaxial_strain_on_(0 0 1)_unless_another_is_named": {"strain_%": [-2.0, -1.0, 0.0, 1.0, 2.0], "stress_GPa": [-7.17, -3.45, 0.0, 3.2, 6.18], "volume_change_per_unit_strain": 1.52, "band_gap_eV": [1.547, 1.685, 1.819, 1.603, 1.396], "rise_of_the_valence_top_beyond_its_mean_slope_meV": [111, 53, 0, 99, 195], "what_spin–orbit_coupling_would_add_to_that_rise_meV": [-2, -1, 0, -33, -47], "charge_0": {"change_in_formation_energy_meV": [477, 244, 0, -252, -508], "mean_distance_from_V_to_its_4_nearest_As_Å": [2.31, 2.32, 2.33, 2.34, 2.35]}, "charge_-1": {"change_in_formation_energy_meV": [213, 111, 0, -268, -536], "mean_distance_from_V_to_its_3_nearest_B_Å": [2.223, 2.238, 2.254, 2.27, 2.286]}, "(0/-1)_above_the_valence_band_eV": [1.287, 1.418, 1.551, 1.535, 1.523], "notes": ["At +2%, (0/-1) lies in the conduction band, so the charge -1 isn't stable in the gap there, though the supercell holds it."]}, "uniaxial_stress_along_[1 1 0]_unless_another_is_named": {"strain_%": [-1.0, 0.0, 1.0], "stress_GPa": [-3.36, 0.0, 3.17], "volume_change_per_unit_strain": 0.75, "band_gap_eV": [1.709, 1.819, 1.705], "rise_of_the_valence_top_beyond_its_mean_slope_meV": [70, 0, 48], "what_spin–orbit_coupling_would_add_to_that_rise_meV": [-26, 0, -14], "charge_0": {"change_in_formation_energy_meV": [118, 0, -126], "mean_distance_from_V_to_its_4_nearest_As_Å": [2.325, 2.33, 2.335]}, "charge_-1": {"direction": ["[1 -1 0]", null, "[1 1 0]"], "change_in_formation_energy_meV": [6, 0, -136], "mean_distance_from_V_to_its_3_nearest_B_Å": [2.241, 2.254, 2.257]}, "(0/-1)_above_the_valence_band_eV": [1.44, 1.551, 1.541]}}, "run_times": ["r²SCAN relaxation and search for lower states of the perfect supercell, in the DFT code (256 atoms): 276 s on 16 vCPUs (AMD EPYC).", "r²SCAN relaxation, in the DFT code, 4 runs (256 atoms): 230 to 395 s each on 16 vCPUs (AMD EPYC 9755, Intel Xeon 6975P-C).", "HSE06 relaxation and search for lower states of the perfect supercell, in the DFT code (256 atoms): 41 s on one H200.", "HSE06 relaxation and search for lower states, in the DFT code, 2 runs (256 atoms): 52 s each on one H100.", "HSE06 relaxations and searches for lower states under strain of the perfect supercell, in the DFT code, 4 runs (256 atoms): 72 to 138 s each on one H200.", "HSE06 relaxations and searches for lower states under strain, in the DFT code, 2 runs (256 atoms): 349 to 458 s each on one H100.", "DD-r²SCAN relaxation and search for lower states of the perfect supercell, in the DFT code (256 atoms): 54 s on one H200.", "DD-r²SCAN relaxation and search for lower states, in the DFT code, 2 runs (256 atoms): 65 to 68 s each on one H100.", "r²SCAN relaxation and search for lower states, in the DFT code, 2 runs (256 atoms): 430 to 641 s each on 16 vCPUs (Intel Xeon 6975P-C)."]}